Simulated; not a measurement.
{"formula": "YFeSi2", "space_group": "P2_1/m", "property": "plasma frequency and Fermi velocity", "method": {"name": "r²SCAN", "program": "The DFT code and BoltzTraP2 26.3.1", "known_error": "In our tests on 28 metals, its plasma frequencies missed the measured ones by 13% in the median and were mostly too high, most of all in the magnets Fe and FeSn, at 1.7 and 2.6 times the measured."}, "notes": ["BoltzTraP2 interpolated the bands from 584 irreducible k-points. The sums over the Fermi surface are at 300 K, without spin–orbit coupling. The plasma frequency is Drude's, unscreened. All electrons are taken to have one mean free path λ, which isn't calculated. Correlations that make electrons heavier are left out.", "These are the figures of the magnetic order that is given, and can change much with that order.", "The remaining notes are on the crystal's structure and ground state.", "r²SCAN can give a metal moments that are too large, or that the real one lacks, and can choose the wrong order."], "caution": "The crystal's structure or ground state is in some doubt; see the notes after the results.", "structure": {"cell": {"a": 4.258, "b": 3.951, "c": 7.924, "beta": 103.4}, "sites": [["Y", "2e", 0.1045, 0.25, 0.207], ["Fe", "2e", 0.3849, 0.25, 0.6095], ["Si", "2e", 0.4562, 0.25, 0.9017], ["Si", "2e", 0.8291, 0.25, 0.506]], "relaxed_in": "r²SCAN", "starting_structure": "a guess, made by putting other elements into a known structure and scaling its cell"}, "values": {"plasma_frequency_eV": 2.95, "rms_fermi_velocity_1e5_m_per_s": 3.81, "resistivity_times_mean_free_path_1e-16_ohm_m2": 23.3, "lowest_plasma_frequency_eV": 2.07, "highest_plasma_frequency_eV": 3.47, "resistivity_times_mean_free_path_along_best_axis_1e-16_ohm_m2": 16.6, "resistivity_times_mean_free_path_along_worst_axis_1e-16_ohm_m2": 42.8}, "ground_state": {"method": "r²SCAN", "program": "dft", "energy_above_hull_meV_per_atom": 0, "magnetic_order": "antiferromagnetic"}, "notes_on_the_results": {"notes": ["The plasma frequency is 3.47 eV along b, 3.13 at 2° from the normal to the bc plane and 2.07 at 2° from c, with a root mean square of 2.95. On their own k-mesh, these sums have 0.37 states per eV and atom at the Fermi level.", "The resistivity times λ is 16.6 × 10⁻¹⁶ Ω m² along b, 22.2 normal to the bc plane and 42.8 along c, with a harmonic mean of 23.3.", "The remaining notes are on the crystal's structure and ground state.", "The crystal's relaxation began in space group Cmcm with 8 atoms in the primitive cell, and didn't keep that symmetry.", "Learned potentials relaxed some other structures of this formula and put them higher, and DFT didn't calculate them, so one may still be lower.", "Against the structure on which the magnetic orders were first compared, the lowest one's relaxation strains the crystal by up to 1.9% and shifts atoms by up to 0.34 Å."]}, "run_times": {"this_property": ["r²SCAN single point with band energies, 5 runs (16 atoms, 350 k-points, spin-polarised): from 25 s (bands at 88 k-points) to 55 s (bands at 584 k-points) on 16 vCPUs, summing to 3.4 min.", "BoltzTraP2, band interpolation and Boltzmann transport, 3 runs (16 atoms, 14 bands): from 3 s (88 irreducible k-points) to 4 s (584 irreducible k-points) on 4 vCPUs (Intel Xeon), summing to 11 s.", "Together these used 55 vCPU-minutes."]}}